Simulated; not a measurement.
{"series": "Thermal ALD on Mo(110) from MoO2Br2", "what_changes": "the co-reactant", "about": "These values are gathered from the members' own records, and the series may have further members that aren't given here. A pair of members is compared in the methods that have both. The methods disagree on it if two put it in opposite orders, each by more than any stated margin, and it's otherwise too close to tell if one is within that margin. Signs are counted likewise. A percentage is null where the mean size is within the margin. Agreement between methods doesn't show that they're right.", "quantities": [{"quantity": "the lowest temperature at which the film grows, limited or not, in K", "methods_and_checks": ["Our own mean-field simulations of thermal ALD on one face of the film, every 25 °C from 50 to 650 °C, with rate constants from plane-wave DFT: rev-vdW-DF2's structures and vibrations, and each functional's single points. Doses are 10 Pa of the precursor for 2 s and 100 Pa of each co-reactant for 10 s. optB88-vdW is close kin to rev-vdW-DF2, and RPBE has no dispersion, which can give a molecule a false barrier to landing. The model has only the film's own surface and buries free carbon only where a quantity says so, so it can miss the decomposition that ends a real window. It assumes that by-products never return, so that an uphill cycle can run, that a dose of Si or B limits itself, and that just one layer of a compound film can react in a cycle, and mixes freely. It also assumes that H and a co-reactant's own species don't crowd the precursor's, though in DFT's layers they do. Many windows rest on that, so a note gives rev-vdW-DF2's value with shared crowding where it differs. Each cycle has its own list of steps, whose choice can change a carbon-bearing precursor's growth hundreds of times, and decide whether there is any. A full layer can jam, since a step's products need their whole size in it, which can give a false lack of growth. Growth can be very sensitive to those sizes: making one residue 7% smaller cut one cycle's a hundredfold, and giving fragments that differ only in H their own sizes, in place of one, moved some onsets by over 200 K, in several functionals alike. Growth counts as the film's where it's near its composition, the precursor doesn't go on depositing with its residues, and no one foreign solid stays favoured, with over one atom a nm² of its foreign elements on the face, through all the doses (in unlimited growth, the precursor's) of the last cycle, or of most of the last ones where they swing. One usually is after some dose, so a real film may be impure. Growth doesn't count as self-limited where a longer dose of the precursor, or of a co-reactant with Al or Zn, was found to raise the deposit steeply, to several layers. All four functionals put every checked deposition from a halide, a carbonyl or RuO4 too far uphill, by about half of its enthalpy's mean size, so a lack of growth, or etching, may be false even where they agree. This model missed our pass mark against published processes (70% of each outcome right, and temperatures within 50 K, better than guessing their median and 75% in order). So did an earlier version, whose cases guided its changes. It ran at its own doses, on flat faces, and is fitted to no case, but wasn't built blind to any. Growth counted, self-limited or not, at any temperature that the paper tried, unless one foreign solid stayed favoured. The figures are rev-vdW-DF2's. Its new cases are too few for a pass. Of 6 processes that grew the metal, it grew it in 3, but all of those are just old cases with one more dose. In 6 that grew an oxide or a nitride, it grew no metal, but nothing else either. For 7 precursors, its temperatures of decomposition were a mean 219 K from the published ones (42% of the absolute temperature; +162 K with its sign), or 120 K (23%; +40 K) if their carbon can become graphite, against 85 K for guessing their median. Many of the published ones are only upper bounds, and one is disputed. On the old cases, which are no test of the changes, it grew the metal in 19 of the 24 that did (RPBE in 4, and rev-vdW-DF2 in 2 if every adsorbate crowds every other), and wrongly in 3 of the 11 that didn't. It was off by 78 K (16%; +58 K) in 18 lowest reported temperatures of growth, against 47 K for guessing, and by 267 K (50%; +255 K) in 8 of decomposition, or 126 K (24%; +37 K) with graphite, against 86 K. Temperatures outside 50 to 650 °C count as those ends, and without graphite 9 of the 15 precursors didn't decompose below 650 °C. Most of the processes that grew the metal burn the ligands of Ru, Rh or Ir, and none confirms the model's growth from a chloride, or of a silicide or an aluminide. The model also missed our pass mark on published processes for Co, Cu, Ni, Pt, W and four nitrides, with no silicide or aluminide among them. They were listed beforehand, but the model was then changed after runs on closely related cycles, and a few weren't calculated. In rev-vdW-DF2 it grew the metal in 13 of 15 that did (7 if every adsorbate crowds every other, and 4 in RPBE), though two of those were only a Cu precursor's own decomposition. The count stayed at 13 until more of nitrogen's steps were added, which made it 14, but that came after these results had been seen, so the gain is no test. It grew the metal in just 2 of 12 more that had been set aside as poorer tests. It grew a conducting nitride in 2 of 10 that did, and only from 450 °C. Of 28 that gave an oxide, another nitride or nothing, it wrongly grew the conductor in 11 (4 with that crowding), and nothing in 14. With O₂ or O₃ as the only co-reactant, all 12 processes of Co, Cu, Ni and W really gave oxides, but it gave the metal in 7. It was off by a mean 122 K (23% of the absolute temperature; +89 K with its sign) in 11 lowest reported temperatures of growth, most of all on the nitrides, against 79 K for guessing their median. In 11 temperatures of decomposition, many only bounds and none on Cu or Ni, it was off by 264 K (51%; +264 K), or 135 K (26%; +84 K) with graphite, against 66 K. Those figures count as 650 °C the 2 that didn't grow below that, and the 7 that didn't decompose (1 with graphite)."], "members": [{"member": "(CH3)2NNH2", "note": "None up to 923 K in rev-vdW-DF2, r²SCAN+rVV10, optB88-vdW and RPBE. Near or below the simulated amounts of O*, DFT's layers rebuild the face or react, so their saturation is unsure, and a real face may go on reacting."}, {"member": "(CH3)3CNH2", "note": "None up to 923 K in rev-vdW-DF2, r²SCAN+rVV10, optB88-vdW and RPBE. Near or below the simulated amounts of O*, DFT's layers rebuild the face or react, so their saturation is unsure, and a real face may go on reacting."}, {"member": "Al(CH3)3", "note": "None up to 923 K in rev-vdW-DF2, r²SCAN+rVV10, optB88-vdW and RPBE. The cycles already deposit from 748 K in rev-vdW-DF2 (solid Al2O3), 723 K in optB88-vdW (solid Al2O3) and 698 K in RPBE (solid Al2O3), and only the favouring of that solid keeps this from counting. How much of it would form wasn't calculated. MoO2Br leaves as fast as its vapour pressure in the model allows at 500 °C in optB88-vdW. That rate is an upper bound, and the pressure can be several powers of ten off, so any etching, onset or end of growth there is unsure. Near or below the simulated amounts of O*, DFT's layers rebuild the face or react, so their saturation is unsure, and a real face may go on reacting."}, {"member": "AlH3(N(CH3)3)", "note": "None up to 923 K in rev-vdW-DF2, r²SCAN+rVV10, optB88-vdW and RPBE. AlBr leaves as fast as its vapour pressure in the model allows at 50 °C in RPBE. That rate is an upper bound, and the pressure can be several powers of ten off, so any etching, onset or end of growth there is unsure. Near or below the simulated amounts of O*, DFT's layers rebuild the face or react, so their saturation is unsure, and a real face may go on reacting."}, {"member": "B2H6", "note": "None up to 923 K in rev-vdW-DF2, r²SCAN+rVV10, optB88-vdW and RPBE. Near or below the simulated amounts of O*, DFT's layers rebuild the face or react, so their saturation is unsure, and a real face may go on reacting."}, {"member": "CH3CH(CH3)OH", "note": "None up to 923 K in rev-vdW-DF2, r²SCAN+rVV10, optB88-vdW and RPBE. Near or below the simulated amounts of O*, DFT's layers rebuild the face or react, so their saturation is unsure, and a real face may go on reacting."}, {"member": "CH3CH2I and then H2", "note": "None up to 923 K in rev-vdW-DF2, r²SCAN+rVV10, optB88-vdW and RPBE. Near or below the simulated amounts of O*, DFT's layers rebuild the face or react, so their saturation is unsure, and a real face may go on reacting."}, {"member": "CH3CH2OH", "note": "None up to 923 K in rev-vdW-DF2, r²SCAN+rVV10, optB88-vdW and RPBE. Near or below the simulated amounts of O*, DFT's layers rebuild the face or react, so their saturation is unsure, and a real face may go on reacting."}, {"member": "CH3OH", "note": "None up to 923 K in rev-vdW-DF2, r²SCAN+rVV10, optB88-vdW and RPBE. Near or below the simulated amounts of O*, DFT's layers rebuild the face or react, so their saturation is unsure, and a real face may go on reacting."}, {"member": "CO", "note": "None up to 923 K in RPBE. The cycles already deposit from 748 K in rev-vdW-DF2 (solid C), and only the favouring of that solid keeps this from counting. How much of it would form wasn't calculated. Near or below the simulated amounts of O*, DFT's layers rebuild the face or react, so their saturation is unsure, and a real face may go on reacting.", "rev-vdW-DF2": 798.0, "optB88-vdW": 773.0}, {"member": "H2", "note": "None up to 923 K in rev-vdW-DF2, r²SCAN+rVV10, optB88-vdW and RPBE. Near or below the simulated amounts of O*, DFT's layers rebuild the face or react, so their saturation is unsure, and a real face may go on reacting."}, {"member": "H2O", "note": "None up to 923 K in rev-vdW-DF2, r²SCAN+rVV10, optB88-vdW and RPBE. Near or below the simulated amounts of O*, DFT's layers rebuild the face or react, so their saturation is unsure, and a real face may go on reacting."}, {"member": "HCHO", "note": "None up to 923 K in rev-vdW-DF2, r²SCAN+rVV10, optB88-vdW and RPBE. Near or below the simulated amounts of O*, DFT's layers rebuild the face or react, so their saturation is unsure, and a real face may go on reacting."}, {"member": "HCOOH", "note": "None up to 923 K in rev-vdW-DF2, r²SCAN+rVV10, optB88-vdW and RPBE. The cycles already deposit from 373 K in rev-vdW-DF2 (solid C) and 398 K in r²SCAN+rVV10 (solid C), and only the favouring of that solid keeps this from counting. How much of it would form wasn't calculated. At 100 °C in rev-vdW-DF2 the cycles don't settle, but swing, and their mean is given. Such swings need the model's uniform layer, and may not be real. Near or below the simulated amounts of C* and O*, DFT's layers rebuild the face or react, so their saturation is unsure, and a real face may go on reacting."}, {"member": "HI and then H2", "note": "None up to 923 K in rev-vdW-DF2, r²SCAN+rVV10, optB88-vdW and RPBE. Up to 400 °C the film is etched as MoO2I2 in only some functionals (300 to 400 °C in RPBE), so that may be their error. Near or below the simulated amounts of O*, DFT's layers rebuild the face or react, so their saturation is unsure, and a real face may go on reacting."}, {"member": "N2H4", "note": "None up to 923 K in rev-vdW-DF2, r²SCAN+rVV10, optB88-vdW and RPBE. Near or below the simulated amounts of NH*, N* and O*, DFT's layers rebuild the face or react, so their saturation is unsure, and a real face may go on reacting."}, {"member": "NH3", "note": "None up to 923 K in rev-vdW-DF2, r²SCAN+rVV10, optB88-vdW and RPBE. Near or below the simulated amounts of O*, DFT's layers rebuild the face or react, so their saturation is unsure, and a real face may go on reacting."}, {"member": "NH3 and then H2", "note": "None up to 923 K in rev-vdW-DF2, r²SCAN+rVV10, optB88-vdW and RPBE. Near or below the simulated amounts of O*, DFT's layers rebuild the face or react, so their saturation is unsure, and a real face may go on reacting."}, {"member": "O2", "note": "None up to 923 K in rev-vdW-DF2, r²SCAN+rVV10, optB88-vdW and RPBE. Near or below the simulated amounts of O*, DFT's layers rebuild the face or react, so their saturation is unsure, and a real face may go on reacting."}, {"member": "O2 and then CH3OH", "note": "None up to 923 K in rev-vdW-DF2, r²SCAN+rVV10, optB88-vdW and RPBE. Near or below the simulated amounts of O*, DFT's layers rebuild the face or react, so their saturation is unsure, and a real face may go on reacting."}, {"member": "O2 and then H2", "note": "None up to 923 K in rev-vdW-DF2, r²SCAN+rVV10, optB88-vdW and RPBE. Near or below the simulated amounts of O*, DFT's layers rebuild the face or react, so their saturation is unsure, and a real face may go on reacting."}, {"member": "O2 and then NH3", "note": "None up to 923 K in rev-vdW-DF2, r²SCAN+rVV10, optB88-vdW and RPBE. Near or below the simulated amounts of O*, DFT's layers rebuild the face or react, so their saturation is unsure, and a real face may go on reacting."}, {"member": "Si2H6", "note": "None up to 923 K in rev-vdW-DF2, r²SCAN+rVV10 and optB88-vdW. How much of it would form wasn't calculated. SiO leaves as fast as its vapour pressure in the model allows at 550 to 650 °C in rev-vdW-DF2; 550 to 650 °C in optB88-vdW; 425 to 550 °C in RPBE. That rate is an upper bound, and the pressure can be several powers of ten off, so any etching, onset or end of growth there is unsure. Near or below the simulated amounts of O*, DFT's layers rebuild the face or react, so their saturation is unsure, and a real face may go on reacting.", "RPBE": 823.0}, {"member": "SiH(CH3)3", "note": "None up to 923 K in r²SCAN+rVV10 and RPBE. With shared crowding, none. The cycles already deposit from 698 K in rev-vdW-DF2 (solid C), 873 K in optB88-vdW (solid SiO2) and 698 K in RPBE (solid C), and only the favouring of that solid keeps this from counting. How much of it would form wasn't calculated. SiO leaves as fast as its vapour pressure in the model allows at 550 to 650 °C in rev-vdW-DF2; 550 to 650 °C in optB88-vdW; 425 °C in RPBE. That rate is an upper bound, and the pressure can be several powers of ten off, so any etching, onset or end of growth there is unsure. Near or below the simulated amounts of C* and O*, DFT's layers rebuild the face or react, so their saturation is unsure, and a real face may go on reacting.", "rev-vdW-DF2": 898.0, "optB88-vdW": 923.0}, {"member": "SiH4", "note": "None up to 923 K in rev-vdW-DF2, r²SCAN+rVV10 and optB88-vdW. The cycles already deposit from 798 K in RPBE (solid Mo3Si), and only the favouring of that solid keeps this from counting. How much of it would form wasn't calculated. SiO leaves as fast as its vapour pressure in the model allows at 525 to 550 °C in RPBE. That rate is an upper bound, and the pressure can be several powers of ten off, so any etching, onset or end of growth there is unsure. Near or below the simulated amounts of O*, DFT's layers rebuild the face or react, so their saturation is unsure, and a real face may go on reacting.", "RPBE": 823.0}, {"member": "Zn(C2H5)2", "note": "None up to 923 K in rev-vdW-DF2 and r²SCAN+rVV10. Zn leaves as fast as its vapour pressure in the model allows at 200 °C in r²SCAN+rVV10. That rate is an upper bound, and the pressure can be several powers of ten off, so any etching, onset or end of growth there is unsure. Near or below the simulated amounts of O*, DFT's layers rebuild the face or react, so their saturation is unsure, and a real face may go on reacting.", "RPBE": 823.0}, {"member": "chd", "note": "None up to 923 K in rev-vdW-DF2, r²SCAN+rVV10, optB88-vdW and RPBE. Near or below the simulated amounts of O*, DFT's layers rebuild the face or react, so their saturation is unsure, and a real face may go on reacting."}]}, {"quantity": "the width of the film's window of self-limited growth up to 400 °C, in K (25 for each temperature in it)", "methods_and_checks": ["Our own mean-field simulations of thermal ALD on one face of the film, every 25 °C from 50 to 650 °C, with rate constants from plane-wave DFT: rev-vdW-DF2's structures and vibrations, and each functional's single points. Doses are 10 Pa of the precursor for 2 s and 100 Pa of each co-reactant for 10 s. optB88-vdW is close kin to rev-vdW-DF2, and RPBE has no dispersion, which can give a molecule a false barrier to landing. The model has only the film's own surface and buries free carbon only where a quantity says so, so it can miss the decomposition that ends a real window. It assumes that by-products never return, so that an uphill cycle can run, that a dose of Si or B limits itself, and that just one layer of a compound film can react in a cycle, and mixes freely. It also assumes that H and a co-reactant's own species don't crowd the precursor's, though in DFT's layers they do. Many windows rest on that, so a note gives rev-vdW-DF2's value with shared crowding where it differs. Each cycle has its own list of steps, whose choice can change a carbon-bearing precursor's growth hundreds of times, and decide whether there is any. A full layer can jam, since a step's products need their whole size in it, which can give a false lack of growth. Growth can be very sensitive to those sizes: making one residue 7% smaller cut one cycle's a hundredfold, and giving fragments that differ only in H their own sizes, in place of one, moved some onsets by over 200 K, in several functionals alike. Growth counts as the film's where it's near its composition, the precursor doesn't go on depositing with its residues, and no one foreign solid stays favoured, with over one atom a nm² of its foreign elements on the face, through all the doses (in unlimited growth, the precursor's) of the last cycle, or of most of the last ones where they swing. One usually is after some dose, so a real film may be impure. Growth doesn't count as self-limited where a longer dose of the precursor, or of a co-reactant with Al or Zn, was found to raise the deposit steeply, to several layers. All four functionals put every checked deposition from a halide, a carbonyl or RuO4 too far uphill, by about half of its enthalpy's mean size, so a lack of growth, or etching, may be false even where they agree. This model missed our pass mark against published processes (70% of each outcome right, and temperatures within 50 K, better than guessing their median and 75% in order). So did an earlier version, whose cases guided its changes. It ran at its own doses, on flat faces, and is fitted to no case, but wasn't built blind to any. Growth counted, self-limited or not, at any temperature that the paper tried, unless one foreign solid stayed favoured. The figures are rev-vdW-DF2's. Its new cases are too few for a pass. Of 6 processes that grew the metal, it grew it in 3, but all of those are just old cases with one more dose. In 6 that grew an oxide or a nitride, it grew no metal, but nothing else either. For 7 precursors, its temperatures of decomposition were a mean 219 K from the published ones (42% of the absolute temperature; +162 K with its sign), or 120 K (23%; +40 K) if their carbon can become graphite, against 85 K for guessing their median. Many of the published ones are only upper bounds, and one is disputed. On the old cases, which are no test of the changes, it grew the metal in 19 of the 24 that did (RPBE in 4, and rev-vdW-DF2 in 2 if every adsorbate crowds every other), and wrongly in 3 of the 11 that didn't. It was off by 78 K (16%; +58 K) in 18 lowest reported temperatures of growth, against 47 K for guessing, and by 267 K (50%; +255 K) in 8 of decomposition, or 126 K (24%; +37 K) with graphite, against 86 K. Temperatures outside 50 to 650 °C count as those ends, and without graphite 9 of the 15 precursors didn't decompose below 650 °C. Most of the processes that grew the metal burn the ligands of Ru, Rh or Ir, and none confirms the model's growth from a chloride, or of a silicide or an aluminide. The model also missed our pass mark on published processes for Co, Cu, Ni, Pt, W and four nitrides, with no silicide or aluminide among them. They were listed beforehand, but the model was then changed after runs on closely related cycles, and a few weren't calculated. In rev-vdW-DF2 it grew the metal in 13 of 15 that did (7 if every adsorbate crowds every other, and 4 in RPBE), though two of those were only a Cu precursor's own decomposition. The count stayed at 13 until more of nitrogen's steps were added, which made it 14, but that came after these results had been seen, so the gain is no test. It grew the metal in just 2 of 12 more that had been set aside as poorer tests. It grew a conducting nitride in 2 of 10 that did, and only from 450 °C. Of 28 that gave an oxide, another nitride or nothing, it wrongly grew the conductor in 11 (4 with that crowding), and nothing in 14. With O₂ or O₃ as the only co-reactant, all 12 processes of Co, Cu, Ni and W really gave oxides, but it gave the metal in 7. It was off by a mean 122 K (23% of the absolute temperature; +89 K with its sign) in 11 lowest reported temperatures of growth, most of all on the nitrides, against 79 K for guessing their median. In 11 temperatures of decomposition, many only bounds and none on Cu or Ni, it was off by 264 K (51%; +264 K), or 135 K (26%; +84 K) with graphite, against 66 K. Those figures count as 650 °C the 2 that didn't grow below that, and the 7 that didn't decompose (1 with graphite)."], "members": [{"member": "(CH3)2NNH2", "note": "Near or below the simulated amounts of O*, DFT's layers rebuild the face or react, so their saturation is unsure, and a real face may go on reacting.", "rev-vdW-DF2": 0.0, "r²SCAN+rVV10": 0.0, "optB88-vdW": 0.0, "RPBE": 0.0}, {"member": "(CH3)3CNH2", "note": "Near or below the simulated amounts of O*, DFT's layers rebuild the face or react, so their saturation is unsure, and a real face may go on reacting.", "rev-vdW-DF2": 0.0, "r²SCAN+rVV10": 0.0, "optB88-vdW": 0.0, "RPBE": 0.0}, {"member": "Al(CH3)3", "note": "MoO2Br leaves as fast as its vapour pressure in the model allows at 500 °C in optB88-vdW. That rate is an upper bound, and the pressure can be several powers of ten off, so any etching, onset or end of growth there is unsure. Near or below the simulated amounts of O*, DFT's layers rebuild the face or react, so their saturation is unsure, and a real face may go on reacting.", "rev-vdW-DF2": 0.0, "r²SCAN+rVV10": 0.0, "optB88-vdW": 0.0, "RPBE": 0.0}, {"member": "AlH3(N(CH3)3)", "note": "AlBr leaves as fast as its vapour pressure in the model allows at 50 °C in RPBE. That rate is an upper bound, and the pressure can be several powers of ten off, so any etching, onset or end of growth there is unsure. Near or below the simulated amounts of O*, DFT's layers rebuild the face or react, so their saturation is unsure, and a real face may go on reacting.", "rev-vdW-DF2": 0.0, "r²SCAN+rVV10": 0.0, "optB88-vdW": 0.0, "RPBE": 0.0}, {"member": "B2H6", "note": "Near or below the simulated amounts of O*, DFT's layers rebuild the face or react, so their saturation is unsure, and a real face may go on reacting.", "rev-vdW-DF2": 0.0, "r²SCAN+rVV10": 0.0, "optB88-vdW": 0.0, "RPBE": 0.0}, {"member": "CH3CH(CH3)OH", "note": "Near or below the simulated amounts of O*, DFT's layers rebuild the face or react, so their saturation is unsure, and a real face may go on reacting.", "rev-vdW-DF2": 0.0, "r²SCAN+rVV10": 0.0, "optB88-vdW": 0.0, "RPBE": 0.0}, {"member": "CH3CH2I and then H2", "note": "Near or below the simulated amounts of O*, DFT's layers rebuild the face or react, so their saturation is unsure, and a real face may go on reacting.", "rev-vdW-DF2": 0.0, "r²SCAN+rVV10": 0.0, "optB88-vdW": 0.0, "RPBE": 0.0}, {"member": "CH3CH2OH", "note": "Near or below the simulated amounts of O*, DFT's layers rebuild the face or react, so their saturation is unsure, and a real face may go on reacting.", "rev-vdW-DF2": 0.0, "r²SCAN+rVV10": 0.0, "optB88-vdW": 0.0, "RPBE": 0.0}, {"member": "CH3OH", "note": "Near or below the simulated amounts of O*, DFT's layers rebuild the face or react, so their saturation is unsure, and a real face may go on reacting.", "rev-vdW-DF2": 0.0, "r²SCAN+rVV10": 0.0, "optB88-vdW": 0.0, "RPBE": 0.0}, {"member": "CO", "note": "Near or below the simulated amounts of O*, DFT's layers rebuild the face or react, so their saturation is unsure, and a real face may go on reacting.", "rev-vdW-DF2": 0.0, "r²SCAN+rVV10": 0.0, "optB88-vdW": 0.0, "RPBE": 0.0}, {"member": "H2", "note": "Near or below the simulated amounts of O*, DFT's layers rebuild the face or react, so their saturation is unsure, and a real face may go on reacting.", "rev-vdW-DF2": 0.0, "r²SCAN+rVV10": 0.0, "optB88-vdW": 0.0, "RPBE": 0.0}, {"member": "H2O", "note": "Near or below the simulated amounts of O*, DFT's layers rebuild the face or react, so their saturation is unsure, and a real face may go on reacting.", "rev-vdW-DF2": 0.0, "r²SCAN+rVV10": 0.0, "optB88-vdW": 0.0, "RPBE": 0.0}, {"member": "HCHO", "note": "Near or below the simulated amounts of O*, DFT's layers rebuild the face or react, so their saturation is unsure, and a real face may go on reacting.", "rev-vdW-DF2": 0.0, "r²SCAN+rVV10": 0.0, "optB88-vdW": 0.0, "RPBE": 0.0}, {"member": "HCOOH", "note": "At 100 °C in rev-vdW-DF2 the cycles don't settle, but swing, and their mean is given. Such swings need the model's uniform layer, and may not be real. Near or below the simulated amounts of C* and O*, DFT's layers rebuild the face or react, so their saturation is unsure, and a real face may go on reacting.", "rev-vdW-DF2": 0.0, "r²SCAN+rVV10": 0.0, "optB88-vdW": 0.0, "RPBE": 0.0}, {"member": "HI and then H2", "note": "Up to 400 °C the film is etched as MoO2I2 in only some functionals (300 to 400 °C in RPBE), so that may be their error. Near or below the simulated amounts of O*, DFT's layers rebuild the face or react, so their saturation is unsure, and a real face may go on reacting.", "rev-vdW-DF2": 0.0, "r²SCAN+rVV10": 0.0, "optB88-vdW": 0.0, "RPBE": 0.0}, {"member": "N2H4", "note": "Near or below the simulated amounts of NH*, N* and O*, DFT's layers rebuild the face or react, so their saturation is unsure, and a real face may go on reacting.", "rev-vdW-DF2": 0.0, "r²SCAN+rVV10": 0.0, "optB88-vdW": 0.0, "RPBE": 0.0}, {"member": "NH3", "note": "Near or below the simulated amounts of O*, DFT's layers rebuild the face or react, so their saturation is unsure, and a real face may go on reacting.", "rev-vdW-DF2": 0.0, "r²SCAN+rVV10": 0.0, "optB88-vdW": 0.0, "RPBE": 0.0}, {"member": "NH3 and then H2", "note": "Near or below the simulated amounts of O*, DFT's layers rebuild the face or react, so their saturation is unsure, and a real face may go on reacting.", "rev-vdW-DF2": 0.0, "r²SCAN+rVV10": 0.0, "optB88-vdW": 0.0, "RPBE": 0.0}, {"member": "O2", "note": "Near or below the simulated amounts of O*, DFT's layers rebuild the face or react, so their saturation is unsure, and a real face may go on reacting.", "rev-vdW-DF2": 0.0, "r²SCAN+rVV10": 0.0, "optB88-vdW": 0.0, "RPBE": 0.0}, {"member": "O2 and then CH3OH", "note": "Near or below the simulated amounts of O*, DFT's layers rebuild the face or react, so their saturation is unsure, and a real face may go on reacting.", "rev-vdW-DF2": 0.0, "r²SCAN+rVV10": 0.0, "optB88-vdW": 0.0, "RPBE": 0.0}, {"member": "O2 and then H2", "note": "Near or below the simulated amounts of O*, DFT's layers rebuild the face or react, so their saturation is unsure, and a real face may go on reacting.", "rev-vdW-DF2": 0.0, "r²SCAN+rVV10": 0.0, "optB88-vdW": 0.0, "RPBE": 0.0}, {"member": "O2 and then NH3", "note": "Near or below the simulated amounts of O*, DFT's layers rebuild the face or react, so their saturation is unsure, and a real face may go on reacting.", "rev-vdW-DF2": 0.0, "r²SCAN+rVV10": 0.0, "optB88-vdW": 0.0, "RPBE": 0.0}, {"member": "Si2H6", "note": "SiO leaves as fast as its vapour pressure in the model allows at 550 to 650 °C in rev-vdW-DF2; 550 to 650 °C in optB88-vdW; 425 to 550 °C in RPBE. That rate is an upper bound, and the pressure can be several powers of ten off, so any etching, onset or end of growth there is unsure. Near or below the simulated amounts of O*, DFT's layers rebuild the face or react, so their saturation is unsure, and a real face may go on reacting.", "rev-vdW-DF2": 0.0, "r²SCAN+rVV10": 0.0, "optB88-vdW": 0.0, "RPBE": 0.0}, {"member": "SiH(CH3)3", "note": "SiO leaves as fast as its vapour pressure in the model allows at 550 to 650 °C in rev-vdW-DF2; 550 to 650 °C in optB88-vdW; 425 °C in RPBE. That rate is an upper bound, and the pressure can be several powers of ten off, so any etching, onset or end of growth there is unsure. Near or below the simulated amounts of C* and O*, DFT's layers rebuild the face or react, so their saturation is unsure, and a real face may go on reacting.", "rev-vdW-DF2": 0.0, "r²SCAN+rVV10": 0.0, "optB88-vdW": 0.0, "RPBE": 0.0}, {"member": "SiH4", "note": "SiO leaves as fast as its vapour pressure in the model allows at 525 to 550 °C in RPBE. That rate is an upper bound, and the pressure can be several powers of ten off, so any etching, onset or end of growth there is unsure. Near or below the simulated amounts of O*, DFT's layers rebuild the face or react, so their saturation is unsure, and a real face may go on reacting.", "rev-vdW-DF2": 0.0, "r²SCAN+rVV10": 0.0, "optB88-vdW": 0.0, "RPBE": 0.0}, {"member": "Zn(C2H5)2", "note": "Zn leaves as fast as its vapour pressure in the model allows at 200 °C in r²SCAN+rVV10. That rate is an upper bound, and the pressure can be several powers of ten off, so any etching, onset or end of growth there is unsure. Near or below the simulated amounts of O*, DFT's layers rebuild the face or react, so their saturation is unsure, and a real face may go on reacting.", "rev-vdW-DF2": 0.0, "r²SCAN+rVV10": 0.0, "optB88-vdW": 0.0, "RPBE": 0.0}, {"member": "chd", "note": "Near or below the simulated amounts of O*, DFT's layers rebuild the face or react, so their saturation is unsure, and a real face may go on reacting.", "rev-vdW-DF2": 0.0, "r²SCAN+rVV10": 0.0, "optB88-vdW": 0.0, "RPBE": 0.0}], "agreement": {"margin": 25.0, "all methods but RPBE": {"on_each_member's_sign": {"agree": 0, "disagree": 0, "too_close_to_tell": 27}, "on_each_pair's_order": {"agree": 0, "disagree": 0, "too_close_to_tell": 351}}, "all methods": {"on_each_member's_sign": {"agree": 0, "disagree": 0, "too_close_to_tell": 27}, "on_each_pair's_order": {"agree": 0, "disagree": 0, "too_close_to_tell": 351}}, "r²SCAN+rVV10 against rev-vdW-DF2": {"on_each_member's_sign": {"agree": 0, "disagree": 0, "too_close_to_tell": 27}, "on_each_pair's_order": {"agree": 0, "disagree": 0, "too_close_to_tell": 351}, "mean_difference": 0.0, "mean_absolute_difference_as_percent_of_the_mean_size": null, "mean_absolute_difference_in_changes_between_members_as_percent_of_their_mean_size": null}, "optB88-vdW against rev-vdW-DF2": {"on_each_member's_sign": {"agree": 0, "disagree": 0, "too_close_to_tell": 27}, "on_each_pair's_order": {"agree": 0, "disagree": 0, "too_close_to_tell": 351}, "mean_difference": 0.0, "mean_absolute_difference_as_percent_of_the_mean_size": null, "mean_absolute_difference_in_changes_between_members_as_percent_of_their_mean_size": null}, "RPBE against rev-vdW-DF2": {"on_each_member's_sign": {"agree": 0, "disagree": 0, "too_close_to_tell": 27}, "on_each_pair's_order": {"agree": 0, "disagree": 0, "too_close_to_tell": 351}, "mean_difference": 0.0, "mean_absolute_difference_as_percent_of_the_mean_size": null, "mean_absolute_difference_in_changes_between_members_as_percent_of_their_mean_size": null}}}]}